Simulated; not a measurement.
{"property": "binding of a point defect to a dislocation", "host": "Ta", "host_structure": "bcc", "dislocation": "1/2⟨111⟩ screw dislocation", "burgers_vector": "1/2⟨111⟩, 2.84 Å long", "line": "⟨111⟩", "defect": "interstitial N", "series": ["Interstitials at the 1/2⟨111⟩ screw dislocation in Ta, by defect", "Interstitial N at the dislocations of Ta, by dislocation", "Interstitial N at the 1/2⟨111⟩ screw dislocation in bcc elements, by host"], "definition": "The defect's energy in the perfect crystal less that at its best place found at the core, each over the same cell without it, so that a positive value means attraction. The defect is defined by the atoms added and removed, and may take any shape.", "cell": "A periodic cell of 405 atoms, 8.5 Å long along the line, has two straight dislocations of opposite sign. Each lies 20 Å from the nearest other, and the cell was strained to cancel its mean normal stresses across the line, which leaves shear stresses of up to 0.2 GPa. One dislocation takes the defect.", "method": "Plane-wave PAW DFT in our DFT code, at 0 K, with no vibrations or spin–orbit coupling. Every run has a cutoff of 330 eV (the middle of its fade, and below the program's default for many elements), with our DFT code's larger frozen core for Ta, and Gaussian smearing of 0.25 eV. PBEsol relaxed the structures, at its own lattice. The values in r²SCAN and RPBE are single points on those, scaled to each one's own volume. Each supercell's energy follows our DFT code's search for lower electronic states, magnetic ones included. The reference is a perfect supercell of 216 atoms with the same length along the line. Forces are under 0.02 eV/Å, with the atoms over 11 Å across the line from the defect held, on a 1×1×2 k-mesh that is shifted by a quarter step. Half-shifted meshes of 2×2×7 and 3×3×7 in the two cells, run from the same moments with no new search, change PBEsol's binding by -0.01 eV, which is added to each method's value. They also decide between places within 0.08 eV.", "search": "At the core the learned potential PET-MAD made 79 relaxations, from unlike hollows and other places and from random leaps. DFT relaxed 3 structures: the lowest of those. The perfect crystal was searched likewise, with 1 in DFT.", "known_errors": "This kind of calculation narrowly missed its check against measurements. r²SCAN gave 9 of 13 bindings within a factor of 1.5 (median error 18%), while H in Al, N in Fe, O in Ta and Ag in Al were 36 to 70% too weak. Differences between like cases had 13 of 16 signs right, but a median error of 53%, where 50% was allowed. That covers only the hosts Al, Fe, Ni, Cu, Ag, Ta and W. In a test with embedded-atom potentials, this cell bound a vacancy 1% more strongly in W and 7% more strongly in Fe than a cell over twice as wide. In 5 DFT repeats, a line at least half as long again changed the binding by 0.015 eV (3%) on average. In 11 random cases, a search twice as wide and from another seed changed none by over 0.03 eV (3%). On nine bindings in Al, Cu, Mo and W, eight of them in smaller cells, r²SCAN in VASP differed by 0.012 eV (2%) on average, and by at most 0.035 eV (9%). On 27 in Al, Nb and Ta it differed by 0.029 eV (4%) on average, and most for Fe, whose moments differed too: by 0.12 eV (14%) in Ta, and by 0.23 eV in Nb, where our DFT code found no binding. In 58 tests of r²SCAN, PBEsol and RPBE on small cells, these settings gave forces within 0.5% of those at 600 eV with the default cores.", "binding_energy_eV": {"PBEsol": 0.35, "r²SCAN": 0.32, "RPBE": 0.34}, "agreement": "All find attraction. They span 0.03 eV, or 9% of their mean size.", "by_place": {"about": "PBEsol's binding at each unlike place that it relaxed, on the relaxations' mesh, plus the finer meshes' change of the best place's binding. So the other rows can be 0.1 eV off.", "columns": ["x from the core's middle (Å)", "y", "the clean site's volume (% over the crystal's)", "nearest atoms", "binding (eV)"], "rows": [[-0.2, 3.8, 1.2, "6 Ta at 2.06–2.23 Å", 0.35], [0.5, -2.1, 1.4, "6 Ta at 2.06–2.26 Å", 0.08]]}, "structures_in_PBEsol": {"about": "Of the main states. Atoms are given in Å from the guest, with z along the line, and at the core y normal to {110}. The crystal's nearest neighbours are 2.84 Å apart. An interstitial's clean site is the six nearest atoms of the clean cell. A Löwdin charge depends on its basis, and suits only a comparison of the two places.", "clean_core": {"atoms_unlike_the_crystal's_by_common_neighbour_analysis_in_2.84_ang_of_line": {"other": 3}}, "at_the_core": {"ang_from_the_core's_middle": 3.8, "clean_site's_Voronoi_volume_percent_over_the_crystal's": 1.2, "nearest_atoms": "6 Ta at 2.06–2.23 Å", "host_atoms_that_moved_over_0.3_bonds": 0, "Lowdin_charge_e": -0.58, "moment_added_to_the_cell_muB": 0.0, "atoms": ["N 0.00 0.00 0.00", "Ta 1.57 -0.02 -1.32", "Ta -1.57 -0.02 1.32", "Ta 1.35 0.00 1.66", "Ta -1.35 0.00 -1.66", "Ta 0.00 2.22 0.00", "Ta 0.00 -2.23 0.00", "Ta 2.77 -2.31 0.42", "Ta -2.77 -2.31 -0.43", "Ta -2.72 2.32 -0.71", "Ta 2.72 2.32 0.71", "Ta -0.02 -2.32 2.85", "Ta 0.01 2.32 -2.85", "Ta -0.01 2.32 2.86", "Ta 0.02 -2.32 -2.86", "Ta -4.13 0.00 0.39", "Ta 4.13 0.00 -0.40", "Ta 2.74 2.35 -2.15", "Ta -2.74 2.36 2.15"]}, "in_the_perfect_crystal": {"nearest_atoms": "6 Ta at 2.01–2.22 Å", "host_atoms_that_moved_over_0.3_bonds": 0, "Lowdin_charge_e": -0.58, "moment_added_to_the_cell_muB": 0.0, "atoms": ["N 0.00 0.00 0.00", "Ta -1.64 0.00 1.17", "Ta 1.64 0.01 -1.17", "Ta 1.29 0.00 1.79", "Ta -1.29 0.00 -1.79", "Ta 0.00 -2.22 0.00", "Ta 0.00 2.22 0.00", "Ta 0.02 -2.32 -2.85", "Ta -0.02 2.32 2.85", "Ta -0.02 -2.32 2.85", "Ta 0.02 2.32 -2.85", "Ta -2.71 -2.32 -0.91", "Ta 2.70 -2.33 0.91", "Ta 2.71 2.33 0.91", "Ta -2.70 2.33 -0.91", "Ta 4.11 0.00 -0.01", "Ta -4.11 0.00 0.01", "Ta 2.74 -2.37 -1.95", "Ta -2.74 2.37 1.95", "Ta -2.74 -2.38 1.95", "Ta 2.74 2.38 -1.95", "Ta -1.36 0.00 3.89", "Ta 1.36 0.00 -3.89"]}}, "run_times": ["PBEsol relaxation of the host alone in the dipole's cell, with a search for lower electronic states, in our DFT code (405 atoms): 93 s on one H100.", "a search of a defect's sites and shapes, with the learned potential PET-MAD, 2 runs (216 to 405 atoms): 223 to 606 s each on 16 vCPUs (AMD EPYC, Intel Xeon).", "PBEsol relaxation of the defect in the dipole's cell, with a search for lower electronic states, in our DFT code, 3 runs (406 atoms): 82 to 89 s each on one H100.", "PBEsol single point of the host alone in the dipole's cell, on a finer mesh, in our DFT code (405 atoms): 29 s on one H200.", "PBEsol single point of the defect in the dipole's cell, on a finer mesh, in our DFT code (406 atoms): 30 s on one H100.", "r²SCAN single point of the defect in the dipole's cell, with a search for lower electronic states, in our DFT code (406 atoms): 126 s on one H100.", "r²SCAN single point of the host alone in the dipole's cell, with a search for lower electronic states, in our DFT code (405 atoms): 117 s on one H200.", "RPBE single point of the defect in the dipole's cell, with a search for lower electronic states, in our DFT code (406 atoms): 69 s on one H100.", "RPBE single point of the host alone in the dipole's cell, with a search for lower electronic states, in our DFT code (405 atoms): 63 s on one H200.", "PBEsol relaxation of the host alone in the perfect supercell, with a search for lower electronic states, in our DFT code (216 atoms): 680 s on 16 vCPUs (AMD EPYC).", "PBEsol relaxation of the defect in the perfect supercell, with a search for lower electronic states, in our DFT code (217 atoms): 30 s on one H100.", "PBEsol single point of the host alone in the perfect supercell, on a finer mesh, in our DFT code (216 atoms): 20 s on one H200.", "PBEsol single point of the defect in the perfect supercell, on a finer mesh, in our DFT code (217 atoms): 20 s on one H100.", "r²SCAN single point of the defect in the perfect supercell, with a search for lower electronic states, in our DFT code (217 atoms): 43 s on one H100.", "r²SCAN single point of the host alone in the perfect supercell, with a search for lower electronic states, in our DFT code (216 atoms): 1,587 s on 16 vCPUs (AMD EPYC).", "RPBE single point of the defect in the perfect supercell, with a search for lower electronic states, in our DFT code (217 atoms): 25 s on one H100.", "RPBE single point of the host alone in the perfect supercell, with a search for lower electronic states, in our DFT code (216 atoms): 688 s on 16 vCPUs (AMD EPYC)."]}